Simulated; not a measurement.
{"series": "Thermal ALD from Ru(acac)2(CO)2 and Al(CH3)2Cl and then H2", "what_changes": "the film or its face", "about": "These values are gathered from the members' own records, and the series may have further members that aren't given here. A pair of members is compared in the methods that have both. The methods disagree on it if two put it in opposite orders, each by more than any stated margin, and it's otherwise too close to tell if one is within that margin. Signs are counted likewise. A percentage is null where the mean size is within the margin. Agreement between methods doesn't show that they're right.", "quantities": [{"quantity": "the lowest temperature at which one dose of the precursor by itself leaves a C atom a nm² in broken ligands, in K", "methods_and_checks": ["Our own mean-field simulations of thermal ALD on one face of the film, every 25 °C from 50 to 650 °C, with rate constants from plane-wave DFT: rev-vdW-DF2's structures and vibrations, and each functional's single points. Doses are 10 Pa of the precursor for 2 s and 100 Pa of each co-reactant for 10 s. optB88-vdW is close kin to rev-vdW-DF2, and RPBE has no dispersion, which can give a molecule a false barrier to landing. The model has only the film's own surface and buries free carbon only where a quantity says so, so it can miss the decomposition that ends a real window. It assumes that by-products never return, so that an uphill cycle can run, that a dose of Si or B limits itself, and that just one layer of a compound film can react in a cycle, and mixes freely. It also assumes that H and a co-reactant's own species don't crowd the precursor's, though in DFT's layers they do. Many windows rest on that, so a note gives rev-vdW-DF2's value with shared crowding where it differs. Each cycle has its own list of steps, whose choice can change a carbon-bearing precursor's growth hundreds of times, and decide whether there is any. A full layer can jam, since a step's products need their whole size in it, which can give a false lack of growth. Growth can be very sensitive to those sizes: making one residue 7% smaller cut one cycle's a hundredfold, and giving fragments that differ only in H their own sizes, in place of one, moved some onsets by over 200 K, in several functionals alike. Growth counts as the film's where it's near its composition, the precursor doesn't go on depositing with its residues, and no one foreign solid stays favoured, with over one atom a nm² of its foreign elements on the face, through all the doses (in unlimited growth, the precursor's) of the last cycle, or of most of the last ones where they swing. One usually is after some dose, so a real film may be impure. Growth doesn't count as self-limited where a longer dose of the precursor, or of a co-reactant with Al or Zn, was found to raise the deposit steeply, to several layers. All four functionals put every checked deposition from a halide, a carbonyl or RuO4 too far uphill, by about half of its enthalpy's mean size, so a lack of growth, or etching, may be false even where they agree. This model missed our pass mark against published processes (70% of each outcome right, and temperatures within 50 K, better than guessing their median and 75% in order). So did an earlier version, whose cases guided its changes. It ran at its own doses, on flat faces, and is fitted to no case, but wasn't built blind to any. Growth counted, self-limited or not, at any temperature that the paper tried, unless one foreign solid stayed favoured. The figures are rev-vdW-DF2's. Its new cases are too few for a pass. Of 6 processes that grew the metal, it grew it in 3, but all of those are just old cases with one more dose. In 6 that grew an oxide or a nitride, it grew no metal, but nothing else either. For 7 precursors, its temperatures of decomposition were a mean 219 K from the published ones (42% of the absolute temperature; +162 K with its sign), or 120 K (23%; +40 K) if their carbon can become graphite, against 85 K for guessing their median. Many of the published ones are only upper bounds, and one is disputed. On the old cases, which are no test of the changes, it grew the metal in 19 of the 24 that did (RPBE in 4, and rev-vdW-DF2 in 2 if every adsorbate crowds every other), and wrongly in 3 of the 11 that didn't. It was off by 78 K (16%; +58 K) in 18 lowest reported temperatures of growth, against 47 K for guessing, and by 267 K (50%; +255 K) in 8 of decomposition, or 126 K (24%; +37 K) with graphite, against 86 K. Temperatures outside 50 to 650 °C count as those ends, and without graphite 9 of the 15 precursors didn't decompose below 650 °C. Most of the processes that grew the metal burn the ligands of Ru, Rh or Ir, and none confirms the model's growth from a chloride, or of a silicide or an aluminide. The model also missed our pass mark on published processes for Co, Cu, Ni, Pt, W and four nitrides, with no silicide or aluminide among them. They were listed beforehand, but the model was then changed after runs on closely related cycles, and a few weren't calculated. In rev-vdW-DF2 it grew the metal in 13 of 15 that did (7 if every adsorbate crowds every other, and 4 in RPBE), though two of those were only a Cu precursor's own decomposition. The count stayed at 13 until more of nitrogen's steps were added, which made it 14, but that came after these results had been seen, so the gain is no test. It grew the metal in just 2 of 12 more that had been set aside as poorer tests. It grew a conducting nitride in 2 of 10 that did, and only from 450 °C. Of 28 that gave an oxide, another nitride or nothing, it wrongly grew the conductor in 11 (4 with that crowding), and nothing in 14. With O₂ or O₃ as the only co-reactant, all 12 processes of Co, Cu, Ni and W really gave oxides, but it gave the metal in 7. It was off by a mean 122 K (23% of the absolute temperature; +89 K with its sign) in 11 lowest reported temperatures of growth, most of all on the nitrides, against 79 K for guessing their median. In 11 temperatures of decomposition, many only bounds and none on Cu or Ni, it was off by 264 K (51%; +264 K), or 135 K (26%; +84 K) with graphite, against 66 K. Those figures count as 650 °C the 2 that didn't grow below that, and the 7 that didn't decompose (1 with graphite)."], "members": [{"member": "RuAl(100)", "note": "Perhaps lower in rev-vdW-DF2, r²SCAN+rVV10, optB88-vdW and RPBE. As the precursor lands, a ligand already lets go of much of its hold on the metal, so its binding includes that, and its first barriers aren't those of the whole molecule. Whether a search finds such a form is partly chance, and can make similar precursors' binding differ by over 2 eV. The precursor's carbon has no sink in the model's main runs, so any that stays shuts the face, and limits the growth by assumption. A lack of deposition by the precursor alone, or a window's upper end, is therefore no sign that it's stable. In the other limit, if its carbon can also become graphite with no barrier, which may be too easy, the precursor alone still stops up to 650 °C in rev-vdW-DF2. Other residues, or fragments that don't reach bare C, can still shut the face, so that is no sign of stability either. Near or below the simulated amounts of O*, DFT's layers rebuild the face or react, so their saturation is unsure, and a real face may go on reacting.", "rev-vdW-DF2": 323.0, "r²SCAN+rVV10": 323.0, "optB88-vdW": 323.0, "RPBE": 323.0}, {"member": "RuAl(110)", "note": "None up to 923 K in RPBE. Perhaps lower in rev-vdW-DF2, r²SCAN+rVV10 and optB88-vdW. The precursor's carbon has no sink in the model's main runs, so any that stays shuts the face, and limits the growth by assumption. A lack of deposition by the precursor alone, or a window's upper end, is therefore no sign that it's stable. In the other limit, if its carbon can also become graphite with no barrier, which may be too easy, the precursor alone first goes on depositing at 450 °C in rev-vdW-DF2. Only bare C atoms and chains become graphite, so any other fragments can jam the face, and delay that by over 100 K.", "rev-vdW-DF2": 323.0, "r²SCAN+rVV10": 323.0, "optB88-vdW": 323.0}], "agreement": {"margin": 25.0, "all methods but RPBE": {"on_each_member's_sign": {"agree": 2, "disagree": 0}, "on_each_pair's_order": {"agree": 0, "disagree": 0, "too_close_to_tell": 1}}, "all methods": {"on_each_member's_sign": {"agree": 2, "disagree": 0}, "on_each_pair's_order": {"agree": 0, "disagree": 0, "too_close_to_tell": 1}}, "r²SCAN+rVV10 against rev-vdW-DF2": {"on_each_member's_sign": {"agree": 2, "disagree": 0}, "on_each_pair's_order": {"agree": 0, "disagree": 0, "too_close_to_tell": 1}, "mean_difference": 0.0, "mean_absolute_difference_as_percent_of_the_mean_size": 0.0, "mean_absolute_difference_in_changes_between_members_as_percent_of_their_mean_size": null}, "optB88-vdW against rev-vdW-DF2": {"on_each_member's_sign": {"agree": 2, "disagree": 0}, "on_each_pair's_order": {"agree": 0, "disagree": 0, "too_close_to_tell": 1}, "mean_difference": 0.0, "mean_absolute_difference_as_percent_of_the_mean_size": 0.0, "mean_absolute_difference_in_changes_between_members_as_percent_of_their_mean_size": null}}}, {"quantity": "the lowest temperature at which the precursor by itself goes on depositing if its carbon can also become graphite with no barrier, in K", "methods_and_checks": ["Our own mean-field simulations of thermal ALD on one face of the film, every 25 °C from 50 to 650 °C, with rate constants from plane-wave DFT: rev-vdW-DF2's structures and vibrations, and each functional's single points. Doses are 10 Pa of the precursor for 2 s and 100 Pa of each co-reactant for 10 s. optB88-vdW is close kin to rev-vdW-DF2, and RPBE has no dispersion, which can give a molecule a false barrier to landing. The model has only the film's own surface and buries free carbon only where a quantity says so, so it can miss the decomposition that ends a real window. It assumes that by-products never return, so that an uphill cycle can run, that a dose of Si or B limits itself, and that just one layer of a compound film can react in a cycle, and mixes freely. It also assumes that H and a co-reactant's own species don't crowd the precursor's, though in DFT's layers they do. Many windows rest on that, so a note gives rev-vdW-DF2's value with shared crowding where it differs. Each cycle has its own list of steps, whose choice can change a carbon-bearing precursor's growth hundreds of times, and decide whether there is any. A full layer can jam, since a step's products need their whole size in it, which can give a false lack of growth. Growth can be very sensitive to those sizes: making one residue 7% smaller cut one cycle's a hundredfold, and giving fragments that differ only in H their own sizes, in place of one, moved some onsets by over 200 K, in several functionals alike. Growth counts as the film's where it's near its composition, the precursor doesn't go on depositing with its residues, and no one foreign solid stays favoured, with over one atom a nm² of its foreign elements on the face, through all the doses (in unlimited growth, the precursor's) of the last cycle, or of most of the last ones where they swing. One usually is after some dose, so a real film may be impure. Growth doesn't count as self-limited where a longer dose of the precursor, or of a co-reactant with Al or Zn, was found to raise the deposit steeply, to several layers. All four functionals put every checked deposition from a halide, a carbonyl or RuO4 too far uphill, by about half of its enthalpy's mean size, so a lack of growth, or etching, may be false even where they agree. This model missed our pass mark against published processes (70% of each outcome right, and temperatures within 50 K, better than guessing their median and 75% in order). So did an earlier version, whose cases guided its changes. It ran at its own doses, on flat faces, and is fitted to no case, but wasn't built blind to any. Growth counted, self-limited or not, at any temperature that the paper tried, unless one foreign solid stayed favoured. The figures are rev-vdW-DF2's. Its new cases are too few for a pass. Of 6 processes that grew the metal, it grew it in 3, but all of those are just old cases with one more dose. In 6 that grew an oxide or a nitride, it grew no metal, but nothing else either. For 7 precursors, its temperatures of decomposition were a mean 219 K from the published ones (42% of the absolute temperature; +162 K with its sign), or 120 K (23%; +40 K) if their carbon can become graphite, against 85 K for guessing their median. Many of the published ones are only upper bounds, and one is disputed. On the old cases, which are no test of the changes, it grew the metal in 19 of the 24 that did (RPBE in 4, and rev-vdW-DF2 in 2 if every adsorbate crowds every other), and wrongly in 3 of the 11 that didn't. It was off by 78 K (16%; +58 K) in 18 lowest reported temperatures of growth, against 47 K for guessing, and by 267 K (50%; +255 K) in 8 of decomposition, or 126 K (24%; +37 K) with graphite, against 86 K. Temperatures outside 50 to 650 °C count as those ends, and without graphite 9 of the 15 precursors didn't decompose below 650 °C. Most of the processes that grew the metal burn the ligands of Ru, Rh or Ir, and none confirms the model's growth from a chloride, or of a silicide or an aluminide. The model also missed our pass mark on published processes for Co, Cu, Ni, Pt, W and four nitrides, with no silicide or aluminide among them. They were listed beforehand, but the model was then changed after runs on closely related cycles, and a few weren't calculated. In rev-vdW-DF2 it grew the metal in 13 of 15 that did (7 if every adsorbate crowds every other, and 4 in RPBE), though two of those were only a Cu precursor's own decomposition. The count stayed at 13 until more of nitrogen's steps were added, which made it 14, but that came after these results had been seen, so the gain is no test. It grew the metal in just 2 of 12 more that had been set aside as poorer tests. It grew a conducting nitride in 2 of 10 that did, and only from 450 °C. Of 28 that gave an oxide, another nitride or nothing, it wrongly grew the conductor in 11 (4 with that crowding), and nothing in 14. With O₂ or O₃ as the only co-reactant, all 12 processes of Co, Cu, Ni and W really gave oxides, but it gave the metal in 7. It was off by a mean 122 K (23% of the absolute temperature; +89 K with its sign) in 11 lowest reported temperatures of growth, most of all on the nitrides, against 79 K for guessing their median. In 11 temperatures of decomposition, many only bounds and none on Cu or Ni, it was off by 264 K (51%; +264 K), or 135 K (26%; +84 K) with graphite, against 66 K. Those figures count as 650 °C the 2 that didn't grow below that, and the 7 that didn't decompose (1 with graphite)."], "members": [{"member": "RuAl(100)", "note": "No temperature can be given in rev-vdW-DF2, r²SCAN+rVV10 and optB88-vdW. As the precursor lands, a ligand already lets go of much of its hold on the metal, so its binding includes that, and its first barriers aren't those of the whole molecule. Whether a search finds such a form is partly chance, and can make similar precursors' binding differ by over 2 eV. The precursor's carbon has no sink in the model's main runs, so any that stays shuts the face, and limits the growth by assumption. A lack of deposition by the precursor alone, or a window's upper end, is therefore no sign that it's stable. In the other limit, if its carbon can also become graphite with no barrier, which may be too easy, the precursor alone still stops up to 650 °C in rev-vdW-DF2. Other residues, or fragments that don't reach bare C, can still shut the face, so that is no sign of stability either. Near or below the simulated amounts of O*, DFT's layers rebuild the face or react, so their saturation is unsure, and a real face may go on reacting.", "RPBE": 898.0}, {"member": "RuAl(110)", "note": "No temperature can be given in RPBE. With shared crowding, 698 K. The precursor's carbon has no sink in the model's main runs, so any that stays shuts the face, and limits the growth by assumption. A lack of deposition by the precursor alone, or a window's upper end, is therefore no sign that it's stable. In the other limit, if its carbon can also become graphite with no barrier, which may be too easy, the precursor alone first goes on depositing at 450 °C in rev-vdW-DF2. Only bare C atoms and chains become graphite, so any other fragments can jam the face, and delay that by over 100 K.", "rev-vdW-DF2": 723.0, "r²SCAN+rVV10": 773.0, "optB88-vdW": 773.0}]}, {"quantity": "the width of the film's window of self-limited growth up to 400 °C, in K (25 for each temperature in it)", "methods_and_checks": ["Our own mean-field simulations of thermal ALD on one face of the film, every 25 °C from 50 to 650 °C, with rate constants from plane-wave DFT: rev-vdW-DF2's structures and vibrations, and each functional's single points. Doses are 10 Pa of the precursor for 2 s and 100 Pa of each co-reactant for 10 s. optB88-vdW is close kin to rev-vdW-DF2, and RPBE has no dispersion, which can give a molecule a false barrier to landing. The model has only the film's own surface and buries free carbon only where a quantity says so, so it can miss the decomposition that ends a real window. It assumes that by-products never return, so that an uphill cycle can run, that a dose of Si or B limits itself, and that just one layer of a compound film can react in a cycle, and mixes freely. It also assumes that H and a co-reactant's own species don't crowd the precursor's, though in DFT's layers they do. Many windows rest on that, so a note gives rev-vdW-DF2's value with shared crowding where it differs. Each cycle has its own list of steps, whose choice can change a carbon-bearing precursor's growth hundreds of times, and decide whether there is any. A full layer can jam, since a step's products need their whole size in it, which can give a false lack of growth. Growth can be very sensitive to those sizes: making one residue 7% smaller cut one cycle's a hundredfold, and giving fragments that differ only in H their own sizes, in place of one, moved some onsets by over 200 K, in several functionals alike. Growth counts as the film's where it's near its composition, the precursor doesn't go on depositing with its residues, and no one foreign solid stays favoured, with over one atom a nm² of its foreign elements on the face, through all the doses (in unlimited growth, the precursor's) of the last cycle, or of most of the last ones where they swing. One usually is after some dose, so a real film may be impure. Growth doesn't count as self-limited where a longer dose of the precursor, or of a co-reactant with Al or Zn, was found to raise the deposit steeply, to several layers. All four functionals put every checked deposition from a halide, a carbonyl or RuO4 too far uphill, by about half of its enthalpy's mean size, so a lack of growth, or etching, may be false even where they agree. This model missed our pass mark against published processes (70% of each outcome right, and temperatures within 50 K, better than guessing their median and 75% in order). So did an earlier version, whose cases guided its changes. It ran at its own doses, on flat faces, and is fitted to no case, but wasn't built blind to any. Growth counted, self-limited or not, at any temperature that the paper tried, unless one foreign solid stayed favoured. The figures are rev-vdW-DF2's. Its new cases are too few for a pass. Of 6 processes that grew the metal, it grew it in 3, but all of those are just old cases with one more dose. In 6 that grew an oxide or a nitride, it grew no metal, but nothing else either. For 7 precursors, its temperatures of decomposition were a mean 219 K from the published ones (42% of the absolute temperature; +162 K with its sign), or 120 K (23%; +40 K) if their carbon can become graphite, against 85 K for guessing their median. Many of the published ones are only upper bounds, and one is disputed. On the old cases, which are no test of the changes, it grew the metal in 19 of the 24 that did (RPBE in 4, and rev-vdW-DF2 in 2 if every adsorbate crowds every other), and wrongly in 3 of the 11 that didn't. It was off by 78 K (16%; +58 K) in 18 lowest reported temperatures of growth, against 47 K for guessing, and by 267 K (50%; +255 K) in 8 of decomposition, or 126 K (24%; +37 K) with graphite, against 86 K. Temperatures outside 50 to 650 °C count as those ends, and without graphite 9 of the 15 precursors didn't decompose below 650 °C. Most of the processes that grew the metal burn the ligands of Ru, Rh or Ir, and none confirms the model's growth from a chloride, or of a silicide or an aluminide. The model also missed our pass mark on published processes for Co, Cu, Ni, Pt, W and four nitrides, with no silicide or aluminide among them. They were listed beforehand, but the model was then changed after runs on closely related cycles, and a few weren't calculated. In rev-vdW-DF2 it grew the metal in 13 of 15 that did (7 if every adsorbate crowds every other, and 4 in RPBE), though two of those were only a Cu precursor's own decomposition. The count stayed at 13 until more of nitrogen's steps were added, which made it 14, but that came after these results had been seen, so the gain is no test. It grew the metal in just 2 of 12 more that had been set aside as poorer tests. It grew a conducting nitride in 2 of 10 that did, and only from 450 °C. Of 28 that gave an oxide, another nitride or nothing, it wrongly grew the conductor in 11 (4 with that crowding), and nothing in 14. With O₂ or O₃ as the only co-reactant, all 12 processes of Co, Cu, Ni and W really gave oxides, but it gave the metal in 7. It was off by a mean 122 K (23% of the absolute temperature; +89 K with its sign) in 11 lowest reported temperatures of growth, most of all on the nitrides, against 79 K for guessing their median. In 11 temperatures of decomposition, many only bounds and none on Cu or Ni, it was off by 264 K (51%; +264 K), or 135 K (26%; +84 K) with graphite, against 66 K. Those figures count as 650 °C the 2 that didn't grow below that, and the 7 that didn't decompose (1 with graphite)."], "members": [{"member": "RuAl(100)", "note": "As the precursor lands, a ligand already lets go of much of its hold on the metal, so its binding includes that, and its first barriers aren't those of the whole molecule. Whether a search finds such a form is partly chance, and can make similar precursors' binding differ by over 2 eV. The precursor's carbon has no sink in the model's main runs, so any that stays shuts the face, and limits the growth by assumption. A lack of deposition by the precursor alone, or a window's upper end, is therefore no sign that it's stable. In the other limit, if its carbon can also become graphite with no barrier, which may be too easy, the precursor alone still stops up to 650 °C in rev-vdW-DF2. Other residues, or fragments that don't reach bare C, can still shut the face, so that is no sign of stability either. Near or below the simulated amounts of O*, DFT's layers rebuild the face or react, so their saturation is unsure, and a real face may go on reacting.", "rev-vdW-DF2": 0.0, "r²SCAN+rVV10": 0.0, "optB88-vdW": 0.0, "RPBE": 0.0}, {"member": "RuAl(110)", "note": "With shared crowding, 25 K. The precursor's carbon has no sink in the model's main runs, so any that stays shuts the face, and limits the growth by assumption. A lack of deposition by the precursor alone, or a window's upper end, is therefore no sign that it's stable. In the other limit, if its carbon can also become graphite with no barrier, which may be too easy, the precursor alone first goes on depositing at 450 °C in rev-vdW-DF2. Only bare C atoms and chains become graphite, so any other fragments can jam the face, and delay that by over 100 K. At 300 to 325 °C in rev-vdW-DF2 the cycles don't settle, but swing, and their mean is given. Such swings need the model's uniform layer, and may not be real.", "rev-vdW-DF2": 0.0, "r²SCAN+rVV10": 0.0, "optB88-vdW": 0.0, "RPBE": 0.0}], "agreement": {"margin": 25.0, "all methods but RPBE": {"on_each_member's_sign": {"agree": 0, "disagree": 0, "too_close_to_tell": 2}, "on_each_pair's_order": {"agree": 0, "disagree": 0, "too_close_to_tell": 1}}, "all methods": {"on_each_member's_sign": {"agree": 0, "disagree": 0, "too_close_to_tell": 2}, "on_each_pair's_order": {"agree": 0, "disagree": 0, "too_close_to_tell": 1}}, "r²SCAN+rVV10 against rev-vdW-DF2": {"on_each_member's_sign": {"agree": 0, "disagree": 0, "too_close_to_tell": 2}, "on_each_pair's_order": {"agree": 0, "disagree": 0, "too_close_to_tell": 1}, "mean_difference": 0.0, "mean_absolute_difference_as_percent_of_the_mean_size": null, "mean_absolute_difference_in_changes_between_members_as_percent_of_their_mean_size": null}, "optB88-vdW against rev-vdW-DF2": {"on_each_member's_sign": {"agree": 0, "disagree": 0, "too_close_to_tell": 2}, "on_each_pair's_order": {"agree": 0, "disagree": 0, "too_close_to_tell": 1}, "mean_difference": 0.0, "mean_absolute_difference_as_percent_of_the_mean_size": null, "mean_absolute_difference_in_changes_between_members_as_percent_of_their_mean_size": null}, "RPBE against rev-vdW-DF2": {"on_each_member's_sign": {"agree": 0, "disagree": 0, "too_close_to_tell": 2}, "on_each_pair's_order": {"agree": 0, "disagree": 0, "too_close_to_tell": 1}, "mean_difference": 0.0, "mean_absolute_difference_as_percent_of_the_mean_size": null, "mean_absolute_difference_in_changes_between_members_as_percent_of_their_mean_size": null}}}]}